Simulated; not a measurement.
{"property": "nucleation of a metal on a surface: a small cluster, flat against heaped", "metal": "Co", "atoms": 3, "substrate": "α-cristobalite SiO₂(101) with 4.9 F per nm²", "series": ["Co clusters on α-cristobalite SiO₂(101) with 4.9 F per nm², by the number of atoms", "Clusters of 3 atoms on α-cristobalite SiO₂(101) with 4.9 F per nm², by the metal", "Clusters of 3 Co atoms, by the substrate"], "slab": "The slab was cut from the bulk crystal, with two sheets of tetrahedra. Its lowest layers are held at the bulk's places, and their cut bonds are capped with H. Its top was annealed with the learned potential PET-MAD-S 1.6, and r²SCAN+rVV10 then chose among several forms. Its cell has 104 atoms.", "method": "Plane-wave PAW DFT, with a dipole correction, a 2×2 k-mesh and 0.03 eV of Gaussian smearing, from which the energies are extrapolated to none. r²SCAN+rVV10 (cutoff 570 eV) chose the structures. PBEsol (510 eV) and rev-vdW-DF2 (510 eV) relaxed those again wherever they give a value, with no wider search. All are on r²SCAN+rVV10's lattice. In the DFT code each final energy had a search for lower electronic states with collinear spins, which doesn't try every magnetic order. There is no spin–orbit, zero-point or thermal term, and no vibrations were calculated. The free atom is in each method's lowest state, which needn't be the real atom's.", "search": "The learned potentials PET-MAD-S v1.6.0 and PET-OMat-S v1.0.0 (with D3) and a third one relaxed 370 random, grown and altered starts, and any that split or came within 4.3 Å of its periodic image was dropped. r²SCAN+rVV10 at 450 eV on a 1×1 k-mesh shifted off Γ began to relax 22 of their low structures, and went on with 8, of which 4 had the full settings. A potential also chose some of the relaxations' steps, but every structure here ends on DFT's own forces (at most 0.06 eV/Å, or 0.08 in the other relaxed methods).", "definitions": "A cluster is heaped if an atom sits on top of others, or stands over 1.2 Å above one and clearly further from the slab, so an upright one counts. Any other is called flat, and can be tilted, puckered or even three-dimensional. Either may be a saddle. One under which a bond of the slab has parted counts apart, as reacted. Reactions, alloying and defects weren't searched for. But for their difference, the energies are of the lower of flat and heaped, and a positive binding is a gain.", "known_errors": "This method missed our own marks against measurements. In r²SCAN+rVV10, dimers' binding on metals had a median error of 47% (0.09 eV; always guessing the measured median gives 34%), too strong in 6 of 14, with the right sign in 10 of 11 changes over 0.1 eV. Lone atoms' binding, nearly all on metals, had a median error of 26% (0.53 eV; always guessing the measured median gives 15%), too strong in 21 of 26, with the right sign in 48 of 62 changes over 0.1 eV. Whether the flat cluster of six is the lower gave the observed wetting in 50 of 59 pairs, and wrongly said 'wets' in 9 and 'does not wet' in 0, while guessing that metals alone are wetted gets 50. No nitride, silica or passivated face was among these. A search of twice the effort from another seed, on 25 random pairs of this sort, ended over 0.1 eV lower for 8 of 129 structures and as much higher for 1 (by at most 1.2 eV, or 11% of that one's binding against free atoms). It found 6 forms that the first hadn't, and missed 3. With a denser mesh (and a metal one layer thicker) or a wider sheet, the binding per atom of 12 clusters of four against free atoms moved by at most 0.09 eV (2%). Heaped less flat moved by at most 0.11 eV (10% of its mean size), but for one case whose new search missed the lowest heap, by 2.0 eV.", "doubts": ["Some of these results are doubtful; see the notes after them."], "note": "Its flat form's atoms differ in height by 0.9 Å, so that form isn't a level layer.", "energies_eV": {"heaped less flat, for the whole cluster (positive if flat is lower)": {"r²SCAN+rVV10": 0.04, "PBEsol": 0.06, "rev-vdW-DF2": 0.04}, "binding per atom, against lone adatoms": {"r²SCAN+rVV10": 1.55, "PBEsol": 2.34, "rev-vdW-DF2": 1.94}, "binding of the last atom, against a lone adatom": {"r²SCAN+rVV10": 2.32, "PBEsol": 3.4, "rev-vdW-DF2": 2.94}, "energy per atom over the bulk metal": {"r²SCAN+rVV10": 3.07, "PBEsol": 3.31, "rev-vdW-DF2": 3.08}, "binding per atom, against free atoms": {"r²SCAN+rVV10": 1.82, "PBEsol": 2.51, "rev-vdW-DF2": 2.09}}, "agreement_on_the_sign": {"heaped less flat, for the whole cluster (positive if flat is lower)": "too close to tell, as a value is within 0.05 eV of zero", "binding per atom, against lone adatoms": "all 3 methods agree"}, "reacted_over_the_lowest_intact_in_r²SCAN+rVV10_eV": -0.6, "structures_in_r²SCAN+rVV10": {"surface_cell_ang": [[12.86, 0.0], [-2.05, 12.69]], "flat": {"shape": "planar", "raised_atoms": 0, "distances_between_neighbours_ang": [2.18, 2.29, 2.34], "each_atom's_nearest_in_the_slab_ang": ["F 2.30", "O 1.94, Si 2.22", "F 2.02"], "heights_over_the_clean_slab's_highest_atom_but_H_ang": [1.24, 0.28, 0.72], "largest_move_of_a_slab_atom_but_H_ang": 1.48, "bader_charge_e": 0.65, "atoms'_Hirshfeld_moments_muB": [1.8, 1.5, 1.8], "moment_of_the_cell_muB": 5.0, "highest_filled_and_lowest_empty_level_on_the_mesh_from_the_vacuum_eV": [-4.21, -3.44], "binding_within_the_cluster_lifted_off_and_frozen_eV": 4.38, "binding_of_that_frozen_cluster_to_the_slab_eV": 1.09, "distance_to_its_periodic_image_ang": 10.8, "atoms_from_its_middle_ang": ["Co 0.90 -0.79 0.49", "Co 0.28 1.25 -0.47", "Co -1.19 -0.45 -0.03"], "nearest_slab_atoms_ang": ["O 0.10 2.27 -2.10", "F -2.61 0.09 -1.35", "Si -1.33 1.12 -1.99", "F 2.27 -2.22 -0.69", "F -1.37 -3.00 -1.20", "O 1.33 -0.94 -2.70", "O -0.99 0.17 -3.30", "Si 1.06 3.02 -3.15", "Si 2.57 -1.80 -2.20"]}, "heaped": {"shape": "planar", "raised_atoms": 1, "distances_between_neighbours_ang": [2.16, 2.2, 2.5], "each_atom's_nearest_in_the_slab_ang": ["F 1.99", "O 2.13, F 2.30, Si 2.31", "F 3.66"], "heights_over_the_clean_slab's_highest_atom_but_H_ang": [1.3, 0.15, 2.59], "largest_move_of_a_slab_atom_but_H_ang": 1.43, "bader_charge_e": 0.84, "atoms'_Hirshfeld_moments_muB": [2.2, 2.0, 2.6], "moment_of_the_cell_muB": 7.0, "highest_filled_and_lowest_empty_level_on_the_mesh_from_the_vacuum_eV": [-4.57, -3.54], "binding_within_the_cluster_lifted_off_and_frozen_eV": 4.31, "binding_of_that_frozen_cluster_to_the_slab_eV": 1.12, "distance_to_its_periodic_image_ang": 11.3, "atoms_from_its_middle_ang": ["Co 1.04 -0.56 -0.05", "Co -0.47 0.54 -1.20", "Co -0.58 0.02 1.25"], "nearest_slab_atoms_ang": ["F 2.53 -0.77 -1.35", "O 0.05 1.17 -3.16", "F -2.28 -0.68 -1.92", "Si 1.43 0.18 -2.46", "F -2.39 2.69 -1.44", "Si -1.07 1.13 -4.31"]}, "reacted": {"shape": "planar", "distances_between_neighbours_ang": [2.21, 2.27, 2.29], "each_atom's_nearest_in_the_slab_ang": ["F 1.75", "F 2.30, Si 2.46", "O 2.23, Si 2.34"], "heights_over_the_clean_slab's_highest_atom_but_H_ang": [0.38, 0.1, -0.47], "slab_bonds_parted": {"F–Si": 1}, "largest_move_of_a_slab_atom_but_H_ang": 3.11, "bader_charge_e": 0.88, "atoms'_Hirshfeld_moments_muB": [1.8, 1.7, 1.6], "moment_of_the_cell_muB": 5.0, "highest_filled_and_lowest_empty_level_on_the_mesh_from_the_vacuum_eV": [-4.83, -3.65], "distance_to_its_periodic_image_ang": 10.7, "atoms_from_its_middle_ang": ["Co -0.46 -1.14 0.37", "Co 1.30 0.27 0.10", "Co -0.84 0.86 -0.47"], "nearest_slab_atoms_ang": ["F -1.22 -2.63 0.84", "O -2.55 1.02 -1.90", "F 3.58 0.46 -0.03", "Si 0.18 -0.74 -1.84", "F 0.06 3.48 -0.04", "O 2.76 1.84 -1.94", "O -1.25 -1.18 -2.63", "O 1.11 -2.10 -2.04", "Si -2.71 -0.55 -2.46", "O 0.42 2.83 -2.49", "O 0.87 0.24 -3.03", "Si 4.03 0.96 -1.50", "F -3.41 2.88 -0.40", "Si -3.50 2.36 -1.89", "Si 1.50 1.71 -2.97"]}}, "lone_adatom": {"binding_against_the_free_atom_eV": {"r²SCAN+rVV10": 0.28, "PBEsol": 0.16, "rev-vdW-DF2": 0.15}, "in_r²SCAN+rVV10": {"each_atom's_nearest_in_the_slab_ang": ["O 2.28"], "heights_over_the_clean_slab's_highest_atom_but_H_ang": [0.57], "largest_move_of_a_slab_atom_but_H_ang": 0.1, "bader_charge_e": 0.09, "atoms'_Hirshfeld_moments_muB": [2.9], "moment_of_the_cell_muB": 3.0, "highest_filled_and_lowest_empty_level_on_the_mesh_from_the_vacuum_eV": [-4.56, -3.17]}}, "free_atom's_unpaired_electrons": {"r²SCAN+rVV10": 3.0, "PBEsol": 3.0, "rev-vdW-DF2": 3.0, "HSE06+D3(BJ)": 3.0}, "bulk_metal_cohesive_energy_eV": {"r²SCAN+rVV10": 4.89, "PBEsol": 5.82, "rev-vdW-DF2": 5.17}, "fcc_Co_over_the_hcp_that_is_the_reference_eV": {"r²SCAN+rVV10": -0.04, "PBEsol": 0.02, "rev-vdW-DF2": 0.02}, "clean_slab_in_r²SCAN+rVV10": {"band_edges_from_the_vacuum_on_a_2x2_mesh_through_Gamma_eV": [-9.39, -2.32]}, "other_runs": "Those of the lone adatom, the clean slab and the other references are in this pair's record of two atoms, and each smaller cluster's in its own.", "notes_on_the_results": {"doubts": ["With 3 Co a reacted structure lies lower in r²SCAN+rVV10, so the intact ones that the energies use are only metastable."]}, "run_times": ["relaxations with a learned potential, and not DFT, 4 runs (107 atoms): 1 to 15 s each on one shared H100.", "search for a cluster's structures on the learned potential PET-MAD-S v1.6.0 (107 atoms): 502 s on 8 vCPUs (Intel Xeon).", "search for a cluster's structures on the learned potential PET-OMat-S v1.0.0 (107 atoms): 601 s on 8 vCPUs (AMD EPYC).", "r²SCAN+rVV10 points of a first look at a cluster, in the DFT code, 10 runs (107 atoms): 183 to 521 s each on 8 vCPUs (AMD EPYC).", "r²SCAN+rVV10 points of a first look at a cluster (first steps chosen on PET-MAD-S v1.6.0, corrected to them), in the DFT code, 5 runs (107 atoms): 208 to 465 s each on 8 vCPUs (AMD EPYC).", "r²SCAN+rVV10 points of a first look at a cluster (first steps chosen on PET-OMat-S v1.0.0, corrected to them), in the DFT code, 7 runs (107 atoms): 196 to 459 s each on 8 vCPUs (AMD EPYC).", "r²SCAN+rVV10 points that relax a cluster, in the DFT code, 8 runs (107 atoms): 285 to 1,806 s each on 8 vCPUs (AMD EPYC).", "r²SCAN+rVV10 points that relax a cluster, with the search for lower states, in the DFT code, 4 runs (107 atoms): 811 to 2,440 s each on 16 vCPUs (AMD EPYC).", "PBEsol points that relax a cluster, with the search for lower states, in the DFT code, 2 runs (107 atoms): 431 to 669 s each on 16 vCPUs (AMD EPYC).", "rev-vdW-DF2 points that relax a cluster, with the search for lower states, in the DFT code, 2 runs (107 atoms): 645 to 944 s each on 16 vCPUs (AMD EPYC).", "r²SCAN+rVV10 single points of a cluster lifted off its slab, with the search for lower states, in the DFT code, 2 runs (3 atoms): 505 to 627 s each on 8 vCPUs (AMD EPYC)."]}